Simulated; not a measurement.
{"material": "P-4m2 HgCdTe₂(100) [zincblende (110)] on P2₁/c SrNb₂O₆(010)", "family": "junctions of semiconductors and insulators", "design": {"substrate": "SrNb2O6", "film": "HgCdTe2", "fit": 1}, "method": "One abrupt interface between two stoichiometric slabs in vacuum, at 0 K, with the film strained to the substrate. Indices are on the axes of each space group's standard setting. Each crystal was relaxed beforehand in r²SCAN+rVV10 in VASP. The learned potential PET-MAD ranked its faces and endings, and with D3 chose the arrangement, and but for magnetic metals and some other magnets set the film's thinning and inner displacements and each slab's far face, which DFT holds as they are. r²SCAN+rVV10 in our DFT code (PAW, 480 eV, dipole correction) relaxed up to 6 Å on each side of the interface, and the same atoms of each slab alone, for up to three pairs of endings. The values are those of the pair with the highest work of separation less the cost of its two cuts, which is the potential's less what the bare slabs gain in DFT. Band edges are those of the unstrained bulk crystals in HSE06, plus any spin–orbit shift from r²SCAN in VASP, lined up by the atoms' potentials in each slab's middle, and followed to the interface along any field there.", "check_against_measurements": {"summary": "The valence offsets were compared with published measurements on 103 pairs, whatever face was measured, and the conduction offsets on 40, many of them derived from measured gaps. They were 0.91 and 0.93 eV off (root mean square). Half of the valence offsets were within 0.38 eV, but 19 missed by over 1 eV, and the worst by 3.9 eV. Sorted afterwards, those with a face that is said to be made neutral by a partly filled plane, or with a warning of a field, did no better than predicting no change, and those with a gap of over 6 eV were about 1.2 eV off. The work and the dipole are unchecked. About a fifth of the library was added after this comparison: most of its magnets, ordered alloys and semimetals, every crystal of over 24 atoms, and those with Pr, Nd or a noble gas.", "properties": {"valence offset": {"bar": "missed, with a mean error in a change of 0.92 eV, against a bar of 0.35 and 1.76 for predicting no change", "least_change_taken_as_resolved": "0.95 eV"}, "conduction offset": {"bar": "missed, with a mean error in a change of 0.70 eV, against a bar of 0.35 and 1.42 for predicting no change", "least_change_taken_as_resolved": "0.95 eV"}}}, "warnings": ["Spin–orbit coupling may close or invert HgCdTe₂'s gap, which these edges don't allow for, so they may be out by a few tenths of an eV.", "Under this face, HgCdTe₂'s ordered cell has planes with unlike shares of Hg and Cd, where a random alloy's are alike. So its bare levels and the values belong to this ordering and ending, and needn't be the alloy's.", "Only those faces of SrNb₂O₆ that have small cells were tried, so it may have one of lower energy.", "HgCdTe₂ is a small ordered cell, which stands for a crystal whose mixed atoms are usually disordered. Its gap and band edges may differ from a random one's by a few tenths of an eV.", "Nothing tests how far the two crystals would react in time, or whether this interface could be grown. Other faces, endings or oxygen contents can give very different values."], "substrate": {"formula": "SrNb2O6", "space_group": "P2_1/c", "lattice_lengths_A": [7.688, 5.586, 11.003], "face": "(010)", "cells_in_the_ending": 1, "outer_planes_before_relaxing": "O₂, O₃ at 0.4 Å, SrNb₂O at 1.0 Å, SrNb₂O at 1.4 Å", "on_the_relaxed_bare_face": "each element's outermost atom lies at a depth of 0.0 Å for O, 1.0 Å for Nb and 1.2 Å for Sr", "hse06_gap_eV": 4.51, "r2scan_rvv10_gap_without_spin_orbit_coupling_eV": 3.51, "spin_orbit_coupling_included": true, "bare_ionisation_energy_eV": 7.73, "bare_electron_affinity_eV": 3.22}, "film": {"formula": "HgCdTe2", "space_group": "P-4m2", "lattice_lengths_A": [4.609, 4.609, 6.555], "face": "(100)", "cells_in_the_ending": 1, "outer_planes_before_relaxing": "CdTe, HgTe at 2.3 Å", "on_the_relaxed_bare_face": "each element's outermost atom lies at a depth of 0.0 Å for Te, 0.9 Å for Cd and 2.5 Å for Hg", "note": "The lattice lengths are the unstrained crystal's, and the bare levels the strained film's.", "hse06_gap_eV": 0.43, "r2scan_rvv10_gap_without_spin_orbit_coupling_eV": 0.29, "spin_orbit_coupling_included": true, "bare_ionisation_energy_eV": 5.03, "bare_electron_affinity_eV": 4.59}, "fit": "3 cells of HgCdTe₂(100) on 1 of SrNb₂O₆(010), with [01-1] along [100], in 84.6 Å² and 186 atoms; the film is strained by −2.7% and −4.1% in the plane and +3.6% along its normal", "values": {"valence_offset_eV": 3.19, "conduction_offset_eV": -0.89, "work_of_separation_J_per_m2": 0.39, "shortest_distance_across_A": 2.35, "interface_dipole_eV": 0.49, "alignment": "straddling (type I), with the lower conduction edge in HgCdTe₂ and the higher valence edge in HgCdTe₂"}, "standard_errors": {}, "definitions": {"valence_offset_eV": "The film's valence edge less the substrate's.", "conduction_offset_eV": "The film's conduction edge less the substrate's.", "work_of_separation_J_per_m2": "The energy to part the interface into two relaxed slabs, with the film still strained.", "shortest_distance_across_A": "The shortest distance between an atom of the substrate and one of the film.", "interface_dipole_eV": "How far joining raises the film's levels against the substrate's, from where a common vacuum level puts them."}, "search": ["the learned potential PET-MAD, with D3's dispersion, relaxed 32 placings of 2 pairs of endings, and has a work of separation of 0.41 J/m² for this one", "SrNb₂O₆ ends, before relaxing and in one cell of its face, in O₂, O₃ at 0.4 Å, SrNb₂O at 1.0 Å, SrNb₂O at 1.4 Å", "HgCdTe₂ ends, before relaxing and in one cell of its face, in CdTe, HgTe at 2.3 Å", "HgCdTe₂'s indices are on its ordered cell's axes, and its (100) is the (110) face of its parent zincblende"], "other_endings": ["in the same DFT with HgCdTe₂ ending in HgTe, CdTe at 2.3 Å, which ranks 0.08 J/m² behind: valence offset +2.40 eV, conduction offset −1.68 eV, dipole −0.16 eV and work of separation 0.32 J/m², with a bare ionisation energy of 5.16 eV for HgCdTe₂ and Hg–O nearest across (its joined cell's furthest atom, of Hg, moved 0.87 Å)"], "bonding": "shortest distance across 2.35 Å (Cd–O, the film's atom first); contacts within 1.17 times their covalent radii and 0.7 Å of both atoms' shortest: Cd–O 2.4 per nm² at 2.35–2.40 Å, Te–Nb 1.2 per nm² at 3.20 Å, Te–Sr 2.4 per nm² at 3.61–3.66 Å", "structure": {"cell_A": [[7.688, 0.0, 0.0], [0.068, 11.002, 0.0], [0.0, 0.0, 56.0]], "symbols": "O O O O O Sr Nb O Nb Nb O Nb Sr O O O O O O O O O O Sr Nb O Nb Nb O Nb Sr O O O O O O O O O O Sr Nb O Nb Nb O Nb Sr O O O O O O O O O O Sr Nb O Nb Nb O Nb Sr O O O O O O O O O O Sr Nb O Nb Nb O Nb Sr O O O O O O O O O O Sr Nb O Nb Nb O Nb Sr O O O O O O O O O O Sr Nb O Nb Nb O Nb Sr O O O O O Hg Te Cd Te Hg Te Cd Te Hg Te Cd Te Hg Te Cd Te Hg Te Cd Te Hg Te Cd Te Hg Te Cd Te Hg Te Cd Te Hg Te Cd Te Hg Te Cd Te Hg Te Cd Te Hg Te Cd Te Hg Te Cd Te Hg Te Cd Te Hg Te Cd Te", "substrate_atoms": 126, "positions_from_the_learned_potential_A": [[3.73, 0.2, 6.63], [0.1, 0.2, 6.62], [5.83, 9.2, 6.97], [3.61, 3.3, 7.06], [0.25, 3.3, 7.07], [5.8, 6.05, 7.85], [4.01, 9.54, 7.62], [5.77, 1.58, 7.95], [7.74, 9.54, 7.63], [0.03, 1.71, 7.84], [1.99, 9.26, 7.51], [3.83, 1.71, 7.84], [1.95, 4.87, 8.09], [7.53, 7.68, 8.41], [4.09, 7.69, 8.42], [1.93, 1.41, 8.43], [7.54, 10.48, 9.15], [4.18, 10.47, 9.15], [4.13, 5.15, 9.31], [7.46, 5.14, 9.32], [1.95, 6.83, 9.81], [4.1, 2.29, 9.84], [7.47, 2.27, 9.85], [2.0, 10.73, 10.4], [3.75, 7.1, 10.34], [1.95, 3.94, 10.43], [7.73, 7.11, 10.36], [0.08, 3.9, 10.73], [5.8, 7.09, 10.52], [4.01, 3.91, 10.76], [5.78, 0.52, 10.73], [0.44, 8.68, 11.32], [3.5, 8.67, 11.34], [5.8, 4.04, 11.35], [0.26, 5.81, 11.77], [3.66, 5.8, 11.77], [3.59, 0.29, 12.14], [0.27, 0.29, 12.14], [5.84, 9.58, 12.57], [3.47, 3.17, 12.58], [0.4, 3.18, 12.61], [5.8, 5.93, 13.17], [4.08, 9.43, 13.17], [5.76, 1.62, 13.18], [0.15, 9.42, 13.21], [7.61, 1.59, 13.52], [1.99, 9.39, 13.55], [3.68, 1.57, 13.56], [1.95, 5.08, 13.56], [7.36, 7.82, 14.12], [4.29, 7.83, 14.15], [1.91, 1.42, 14.16], [7.49, 10.72, 14.59], [4.17, 10.72, 14.59], [4.14, 5.22, 14.93], [7.46, 5.21, 14.93], [1.95, 6.92, 15.36], [4.26, 2.33, 15.37], [7.33, 2.32, 15.4], [1.99, 10.58, 15.96], [3.71, 7.07, 15.96], [1.96, 3.88, 15.97], [7.64, 7.09, 16.0], [0.11, 3.91, 16.31], [5.8, 7.12, 16.34], [4.04, 3.93, 16.35], [5.77, 0.42, 16.35], [0.43, 8.68, 16.91], [3.5, 8.67, 16.94], [5.81, 4.08, 16.95], [0.3, 5.79, 17.38], [3.62, 5.79, 17.38], [3.59, 0.29, 17.72], [0.27, 0.29, 17.73], [5.84, 9.58, 18.15], [3.47, 3.17, 18.17], [0.4, 3.18, 18.2], [5.8, 5.93, 18.75], [4.08, 9.43, 18.76], [5.76, 1.62, 18.76], [0.15, 9.42, 18.8], [7.61, 1.59, 19.1], [1.99, 9.39, 19.14], [3.68, 1.57, 19.14], [1.95, 5.08, 19.15], [7.36, 7.82, 19.7], [4.29, 7.83, 19.73], [1.91, 1.42, 19.75], [7.49, 10.72, 20.17], [4.17, 10.72, 20.18], [4.12, 5.21, 20.55], [7.48, 5.19, 20.56], [1.96, 6.93, 20.97], [4.26, 2.36, 20.98], [7.32, 2.35, 21.0], [1.97, 10.5, 21.51], [3.74, 7.1, 21.55], [1.96, 3.93, 21.71], [7.65, 7.08, 21.57], [0.08, 3.9, 21.97], [5.81, 7.06, 21.93], [4.03, 3.93, 21.96], [5.77, 0.42, 21.89], [0.35, 8.73, 22.41], [3.63, 8.72, 22.47], [5.8, 4.13, 22.56], [0.32, 5.83, 23.0], [3.62, 5.86, 23.03], [3.5, 0.48, 23.15], [0.29, 0.53, 23.15], [5.84, 9.66, 23.74], [3.55, 3.3, 23.87], [0.32, 3.3, 23.93], [5.79, 6.04, 24.28], [4.01, 9.39, 24.4], [5.73, 1.69, 24.44], [0.07, 9.27, 24.36], [7.63, 1.48, 24.65], [2.03, 9.39, 24.4], [3.71, 1.5, 24.61], [1.97, 5.04, 24.6], [7.44, 7.68, 25.11], [4.35, 7.88, 25.35], [1.96, 1.65, 25.47], [7.57, 10.76, 25.59], [4.12, 10.85, 25.65], [0.22, 7.88, 48.5], [2.9, 1.6, 49.38], [1.93, 0.9, 46.83], [1.87, 9.09, 46.68], [0.6, 8.18, 44.35], [3.02, 1.71, 44.35], [1.85, 0.81, 41.96], [1.82, 9.03, 41.96], [0.6, 8.18, 39.58], [3.02, 1.71, 39.57], [1.85, 0.81, 37.18], [1.82, 9.03, 37.19], [0.6, 8.18, 34.8], [3.02, 1.71, 34.8], [1.85, 0.81, 32.41], [1.82, 9.03, 32.42], [0.66, 8.54, 29.98], [2.98, 1.62, 29.95], [1.74, 0.65, 27.57], [1.68, 8.91, 27.55], [5.3, 0.55, 48.5], [0.35, 5.27, 49.38], [7.08, 4.57, 46.83], [6.95, 1.76, 46.68], [5.68, 0.84, 44.35], [0.48, 5.37, 44.35], [7.0, 4.48, 41.96], [6.9, 1.69, 41.96], [5.68, 0.84, 39.58], [0.48, 5.37, 39.57], [7.0, 4.48, 37.18], [6.9, 1.69, 37.19], [5.68, 0.84, 34.8], [0.48, 5.37, 34.8], [7.0, 4.48, 32.41], [6.9, 1.69, 32.42], [5.65, 0.77, 30.01], [0.59, 5.64, 30.24], [6.58, 4.42, 28.53], [6.87, 1.86, 27.73], [2.76, 4.21, 48.5], [5.5, 8.93, 49.38], [4.54, 8.23, 46.83], [4.41, 5.43, 46.68], [3.14, 4.51, 44.35], [5.63, 9.04, 44.35], [4.46, 8.15, 41.96], [4.36, 5.36, 41.96], [3.14, 4.51, 39.58], [5.63, 9.04, 39.57], [4.46, 8.15, 37.18], [4.36, 5.36, 37.19], [3.14, 4.51, 34.8], [5.63, 9.04, 34.8], [4.46, 8.15, 32.41], [4.36, 5.36, 32.42], [3.1, 4.39, 30.03], [5.58, 8.96, 29.96], [4.22, 7.93, 27.72], [4.14, 5.15, 27.43]], "relaxed_positions_A": [[3.73, 0.2, 6.63], [0.1, 0.2, 6.62], [5.83, 9.2, 6.97], [3.61, 3.3, 7.06], [0.25, 3.3, 7.07], [5.8, 6.05, 7.85], [4.01, 9.54, 7.62], [5.77, 1.58, 7.95], [7.74, 9.54, 7.63], [0.03, 1.71, 7.84], [1.99, 9.26, 7.51], [3.83, 1.71, 7.84], [1.95, 4.87, 8.09], [7.53, 7.68, 8.41], [4.09, 7.69, 8.42], [1.93, 1.41, 8.43], [7.54, 10.48, 9.15], [4.18, 10.47, 9.15], [4.13, 5.15, 9.31], [7.46, 5.14, 9.32], [1.95, 6.83, 9.81], [4.1, 2.29, 9.84], [7.47, 2.27, 9.85], [2.0, 10.73, 10.4], [3.75, 7.1, 10.34], [1.95, 3.94, 10.43], [7.73, 7.11, 10.36], [0.08, 3.9, 10.73], [5.8, 7.09, 10.52], [4.01, 3.91, 10.76], [5.78, 0.52, 10.73], [0.44, 8.68, 11.32], [3.5, 8.67, 11.34], [5.8, 4.04, 11.35], [0.26, 5.81, 11.77], [3.66, 5.8, 11.77], [3.59, 0.29, 12.14], [0.27, 0.29, 12.14], [5.84, 9.58, 12.57], [3.47, 3.17, 12.58], [0.4, 3.18, 12.61], [5.8, 5.93, 13.17], [4.08, 9.43, 13.17], [5.76, 1.62, 13.18], [0.15, 9.42, 13.21], [7.61, 1.59, 13.52], [1.99, 9.39, 13.55], [3.68, 1.57, 13.56], [1.95, 5.08, 13.56], [7.36, 7.82, 14.12], [4.29, 7.83, 14.15], [1.91, 1.42, 14.16], [7.49, 10.72, 14.59], [4.17, 10.72, 14.59], [4.14, 5.22, 14.93], [7.46, 5.21, 14.93], [1.95, 6.92, 15.36], [4.26, 2.33, 15.37], [7.33, 2.32, 15.4], [1.99, 10.58, 15.96], [3.71, 7.07, 15.96], [1.96, 3.88, 15.97], [7.64, 7.09, 16.0], [0.11, 3.91, 16.31], [5.8, 7.12, 16.34], [4.04, 3.93, 16.35], [5.77, 0.42, 16.35], [0.43, 8.68, 16.91], [3.5, 8.67, 16.94], [5.81, 4.08, 16.95], [0.3, 5.79, 17.38], [3.62, 5.79, 17.38], [3.59, 0.29, 17.72], [0.27, 0.29, 17.73], [5.84, 9.58, 18.15], [3.47, 3.17, 18.17], [0.4, 3.18, 18.2], [5.8, 5.93, 18.75], [4.08, 9.43, 18.76], [5.76, 1.62, 18.76], [0.15, 9.42, 18.8], [7.61, 1.59, 19.1], [1.99, 9.39, 19.14], [3.68, 1.57, 19.14], [1.95, 5.08, 19.15], [7.36, 7.82, 19.7], [4.29, 7.83, 19.73], [1.91, 1.42, 19.75], [7.49, 10.72, 20.17], [4.17, 10.72, 20.18], [4.12, 5.22, 20.55], [7.48, 5.2, 20.55], [1.95, 6.94, 20.97], [4.26, 2.35, 20.96], [7.31, 2.35, 20.98], [1.98, 10.51, 21.54], [3.74, 7.09, 21.55], [1.95, 3.88, 21.66], [7.65, 7.08, 21.57], [0.08, 3.9, 21.96], [5.8, 7.07, 21.93], [4.02, 3.92, 21.97], [5.77, 0.39, 21.9], [0.34, 8.73, 22.4], [3.64, 8.72, 22.46], [5.8, 4.12, 22.56], [0.31, 5.81, 22.99], [3.61, 5.84, 23.02], [3.54, 0.49, 23.16], [0.27, 0.53, 23.17], [5.83, 9.66, 23.75], [3.53, 3.27, 23.84], [0.33, 3.28, 23.9], [5.79, 6.04, 24.29], [4.01, 9.39, 24.41], [5.74, 1.71, 24.49], [0.08, 9.28, 24.36], [7.65, 1.48, 24.67], [2.02, 9.42, 24.35], [3.74, 1.5, 24.64], [1.97, 5.03, 24.62], [7.45, 7.68, 25.08], [4.32, 7.87, 25.34], [1.95, 1.68, 25.47], [7.59, 10.76, 25.59], [4.09, 10.85, 25.68], [0.3, 7.91, 48.55], [2.97, 1.63, 49.42], [2.01, 0.93, 46.87], [1.95, 9.12, 46.72], [0.68, 8.21, 44.4], [3.1, 1.73, 44.39], [1.93, 0.84, 42.01], [1.9, 9.06, 42.01], [0.68, 8.21, 39.62], [3.1, 1.73, 39.62], [1.93, 0.84, 37.23], [1.9, 9.06, 37.24], [0.68, 8.21, 34.85], [3.1, 1.73, 34.84], [1.93, 0.84, 32.46], [1.9, 9.06, 32.46], [0.69, 8.61, 30.05], [3.04, 1.63, 29.98], [1.76, 0.65, 27.58], [1.69, 8.9, 27.59], [5.38, 0.57, 48.55], [0.43, 5.29, 49.42], [7.16, 4.59, 46.87], [7.03, 1.79, 46.72], [5.76, 0.87, 44.4], [0.56, 5.4, 44.39], [7.08, 4.51, 42.01], [6.98, 1.72, 42.01], [5.76, 0.87, 39.62], [0.56, 5.4, 39.62], [7.08, 4.51, 37.23], [6.98, 1.72, 37.24], [5.76, 0.87, 34.85], [0.56, 5.4, 34.84], [7.08, 4.51, 32.46], [6.98, 1.72, 32.46], [5.71, 0.79, 30.11], [0.65, 5.68, 30.28], [6.65, 4.43, 28.59], [6.9, 1.88, 27.76], [2.84, 4.24, 48.55], [5.58, 8.96, 49.42], [4.62, 8.26, 46.87], [4.49, 5.45, 46.72], [3.22, 4.54, 44.4], [5.71, 9.07, 44.39], [4.54, 8.17, 42.01], [4.44, 5.39, 42.01], [3.22, 4.54, 39.62], [5.71, 9.07, 39.62], [4.54, 8.17, 37.23], [4.44, 5.39, 37.24], [3.22, 4.54, 34.85], [5.71, 9.07, 34.84], [4.54, 8.17, 32.46], [4.44, 5.39, 32.46], [3.14, 4.39, 30.12], [5.61, 8.99, 29.98], [4.23, 7.89, 27.74], [4.2, 5.1, 27.45]], "largest_force_eV_per_A": 0.063}, "run_times": ["structure search with the learned potential PET-MAD and D3 (186 atoms): 644 s on 16 vCPUs (AMD EPYC).", "r²SCAN+rVV10 potentials and edges of a bulk crystal in our DFT code, 2 runs (4 to 36 atoms): 4 to 17 s each on 16 vCPUs (AMD EPYC).", "HSE06 band edges of a bulk crystal in our DFT code (36 atoms): 12 s on 60 vCPUs (AMD EPYC).", "HSE06 band edges of a bulk crystal in our DFT code (4 atoms): 8 s on 16 vCPUs (AMD EPYC).", "r²SCAN+rVV10 relaxation of a slab in our DFT code, 5 runs (60 to 186 atoms): 72 to 739 s each on 16 vCPUs (AMD EPYC, Intel Xeon).", "r²SCAN+rVV10 single point of a slab in our DFT code, 5 runs (60 to 186 atoms): 54 to 403 s each on 16 vCPUs (AMD EPYC, Intel Xeon)."]}